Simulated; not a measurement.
{"material": "Fm-3m CaF₂(110) on F-43m ZnSe(110)", "family": "junctions of semiconductors and insulators", "design": {"substrate": "ZnSe", "film": "CaF2", "fit": 1}, "method": "One abrupt interface between two stoichiometric slabs in vacuum, at 0 K, with the film strained to the substrate. Indices are on the axes of each space group's standard setting. Each crystal was relaxed beforehand in r²SCAN+rVV10 in VASP. The learned potential PET-MAD ranked its faces and endings, and with D3 chose the arrangement, and but for magnetic metals and some other magnets set the film's thinning and inner displacements and each slab's far face, which DFT holds as they are. r²SCAN+rVV10 in our DFT code (PAW, 480 eV, dipole correction) relaxed up to 6 Å on each side of the interface, and the same atoms of each slab alone, for up to three pairs of endings. The values are those of the pair with the highest work of separation less the cost of its two cuts, which is the potential's less what the bare slabs gain in DFT. Band edges are those of the unstrained bulk crystals in HSE06, plus any spin–orbit shift from r²SCAN in VASP, lined up by the atoms' potentials in each slab's middle, and followed to the interface along any field there.", "check_against_measurements": {"summary": "The valence offsets were compared with published measurements on 103 pairs, whatever face was measured, and the conduction offsets on 40, many of them derived from measured gaps. They were 0.91 and 0.93 eV off (root mean square). Half of the valence offsets were within 0.38 eV, but 19 missed by over 1 eV, and the worst by 3.9 eV. Sorted afterwards, those with a face that is said to be made neutral by a partly filled plane, or with a warning of a field, did no better than predicting no change, and those with a gap of over 6 eV were about 1.2 eV off. The work and the dipole are unchecked. About a fifth of the library was added after this comparison: most of its magnets, ordered alloys and semimetals, every crystal of over 24 atoms, and those with Pr, Nd or a noble gas.", "properties": {"valence offset": {"bar": "missed, with a mean error in a change of 0.92 eV, against a bar of 0.35 and 1.76 for predicting no change", "least_change_taken_as_resolved": "0.95 eV"}, "conduction offset": {"bar": "missed, with a mean error in a change of 0.70 eV, against a bar of 0.35 and 1.42 for predicting no change", "least_change_taken_as_resolved": "0.95 eV"}}}, "known_limit": "Our DFT code often warns that a k-mesh, which is shifted off Γ, lacks the crystal's symmetry. For 107 bulk crystals with that warning, the HSE06 gaps were within 0.1 eV of VASP's. Its effect on the slabs is untested.", "warnings": ["Nothing tests how far the two crystals would react in time, or whether this interface could be grown. Other faces, endings or oxygen contents can give very different values."], "substrate": {"formula": "ZnSe", "space_group": "F-43m", "lattice_lengths_A": [5.645, 5.645, 5.645], "face": "(110)", "cells_in_the_ending": 1, "outer_planes_before_relaxing": "ZnSe, ZnSe at 2.0 Å", "on_the_relaxed_bare_face": "each element's outermost atom lies at a depth of 0.0 Å for Se and 0.6 Å for Zn", "hse06_gap_eV": 2.34, "r2scan_rvv10_gap_without_spin_orbit_coupling_eV": 1.87, "spin_orbit_coupling_included": true, "bare_ionisation_energy_eV": 6.18, "bare_electron_affinity_eV": 3.84}, "film": {"formula": "CaF2", "space_group": "Fm-3m", "lattice_lengths_A": [5.427, 5.427, 5.427], "face": "(110)", "cells_in_the_ending": 1, "outer_planes_before_relaxing": "CaF₂, CaF₂ at 1.9 Å", "on_the_relaxed_bare_face": "each element's outermost atom lies at a depth of 0.0 Å for F and 0.2 Å for Ca", "note": "The lattice lengths are the unstrained crystal's, and the bare levels the strained film's.", "hse06_gap_eV": 9.49, "r2scan_rvv10_gap_without_spin_orbit_coupling_eV": 7.94, "spin_orbit_coupling_included": false, "bare_ionisation_energy_eV": 8.77, "bare_electron_affinity_eV": -0.72}, "fit": "1 cell of CaF₂(110) on 1 of ZnSe(110), with [1-10] along [1-10], in 22.5 Å² and 50 atoms; the film is strained by +4.0% and +4.0% in the plane and −3.5% along its normal", "values": {"valence_offset_eV": -4.59, "conduction_offset_eV": 2.56, "work_of_separation_J_per_m2": 0.72, "shortest_distance_across_A": 2.05, "interface_dipole_eV": -1.99, "alignment": "straddling (type I), with the lower conduction edge in ZnSe and the higher valence edge in ZnSe"}, "standard_errors": {}, "definitions": {"valence_offset_eV": "The film's valence edge less the substrate's.", "conduction_offset_eV": "The film's conduction edge less the substrate's.", "work_of_separation_J_per_m2": "The energy to part the interface into two relaxed slabs, with the film still strained.", "shortest_distance_across_A": "The shortest distance between an atom of the substrate and one of the film.", "interface_dipole_eV": "How far joining raises the film's levels against the substrate's, from where a common vacuum level puts them."}, "search": ["the learned potential PET-MAD, with D3's dispersion, relaxed 32 placings, and has a work of separation of 0.83 J/m² for this one", "ZnSe ends, before relaxing and in one cell of its face, in ZnSe, ZnSe at 2.0 Å", "CaF₂ ends, before relaxing and in one cell of its face, in CaF₂, CaF₂ at 1.9 Å"], "other_endings": [], "bonding": "shortest distance across 2.05 Å (F–Zn, the film's atom first); contacts within 1.17 times their covalent radii and 0.7 Å of both atoms' shortest: F–Zn 4.4 per nm² at 2.05 Å, Ca–Se 4.4 per nm² at 2.95 Å", "structure": {"cell_A": [[3.991, 0.0, 0.0], [0.0, 5.645, 0.0], [0.0, 0.0, 50.4]], "symbols": "Zn Se Zn Se Zn Se Zn Se Zn Se Zn Se Zn Se Zn Se Zn Se Zn Se Ca F F Ca F F Ca F F Ca F F Ca F F Ca F F Ca F F Ca F F Ca F F Ca F F", "substrate_atoms": 20, "positions_from_the_learned_potential_A": [[1.99, 3.24, 7.38], [3.99, 4.36, 6.75], [0.0, 5.63, 8.82], [2.0, 1.41, 8.92], [2.0, 2.83, 10.91], [0.0, 4.25, 10.87], [0.0, 0.0, 12.88], [2.0, 1.41, 12.88], [2.0, 2.82, 14.88], [0.0, 4.23, 14.88], [0.0, 0.0, 16.88], [2.0, 1.41, 16.88], [2.0, 2.82, 18.87], [0.0, 4.23, 18.87], [0.01, 5.63, 20.9], [2.0, 1.4, 20.84], [2.0, 2.81, 22.83], [0.01, 4.23, 22.89], [0.01, 0.18, 24.75], [2.01, 1.48, 24.83], [0.03, 0.69, 43.47], [2.02, 5.04, 43.65], [2.02, 1.99, 43.65], [2.02, 3.52, 41.89], [0.02, 2.14, 41.76], [0.02, 4.89, 41.77], [0.02, 0.69, 39.9], [2.02, 4.95, 39.95], [2.02, 2.08, 39.95], [2.02, 3.52, 38.09], [0.02, 2.13, 38.09], [0.02, 4.9, 38.09], [0.02, 0.69, 36.23], [2.02, 4.95, 36.23], [2.02, 2.08, 36.24], [2.02, 3.52, 34.38], [0.02, 2.13, 34.38], [0.02, 4.9, 34.38], [0.02, 0.69, 32.53], [2.02, 4.95, 32.53], [2.02, 2.08, 32.53], [2.02, 3.51, 30.71], [0.02, 2.14, 30.68], [0.02, 4.92, 30.63], [0.02, 0.73, 28.8], [2.02, 4.94, 28.72], [2.02, 2.03, 28.9], [2.02, 3.43, 27.06], [0.02, 2.36, 27.24], [0.02, 4.9, 26.55]], "relaxed_positions_A": [[1.99, 3.24, 7.38], [3.99, 4.36, 6.75], [0.0, 5.63, 8.82], [2.0, 1.41, 8.92], [2.0, 2.83, 10.91], [0.0, 4.25, 10.87], [0.0, 0.0, 12.88], [2.0, 1.41, 12.88], [2.0, 2.82, 14.88], [0.0, 4.23, 14.88], [0.0, 0.0, 16.88], [2.0, 1.41, 16.88], [2.0, 2.82, 18.87], [0.0, 4.23, 18.87], [0.0, 5.63, 20.88], [2.0, 1.4, 20.85], [2.0, 2.8, 22.84], [0.01, 4.22, 22.9], [0.01, 0.19, 24.74], [2.01, 1.48, 24.86], [0.02, 0.7, 43.43], [2.02, 5.05, 43.61], [2.02, 1.99, 43.6], [2.01, 3.52, 41.84], [0.02, 2.14, 41.72], [0.02, 4.9, 41.72], [0.02, 0.7, 39.86], [2.02, 4.95, 39.9], [2.02, 2.08, 39.9], [2.01, 3.52, 38.04], [0.02, 2.13, 38.04], [0.02, 4.9, 38.04], [0.02, 0.7, 36.19], [2.01, 4.95, 36.19], [2.01, 2.08, 36.19], [2.01, 3.52, 34.34], [0.02, 2.13, 34.34], [0.02, 4.9, 34.34], [0.02, 0.7, 32.49], [2.01, 4.95, 32.49], [2.01, 2.08, 32.49], [2.01, 3.51, 30.65], [0.02, 2.15, 30.66], [0.02, 4.92, 30.61], [0.02, 0.73, 28.75], [2.01, 4.94, 28.73], [2.01, 2.02, 28.88], [2.01, 3.46, 27.04], [0.02, 2.43, 27.27], [0.01, 4.95, 26.59]], "largest_force_eV_per_A": 0.079}, "run_times": ["structure search with the learned potential PET-MAD and D3 (50 atoms): 134 s on 16 vCPUs (Intel Xeon).", "r²SCAN+rVV10 potentials and edges of a bulk crystal in our DFT code, 2 runs (2 to 3 atoms): 5 to 9 s each on 16 vCPUs (Intel Xeon).", "HSE06 band edges of a bulk crystal in our DFT code, 2 runs (2 to 3 atoms): 5 to 6 s each on 16 vCPUs (AMD EPYC, Intel Xeon).", "r²SCAN+rVV10 relaxation of a slab in our DFT code, 3 runs (20 to 50 atoms): 17 to 138 s each on 16 vCPUs (AMD EPYC, Intel Xeon).", "r²SCAN+rVV10 single point of a slab in our DFT code, 3 runs (20 to 50 atoms): 9 to 63 s each on 16 vCPUs (AMD EPYC, Intel Xeon)."]}